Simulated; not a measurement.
{"formula": "La2Al2GeS8", "space_group": "Cmc2_1", "property": "band gap", "method": {"name": "HSE06, without phonons or spin–orbit coupling, but for the values that name the coupling", "program": "dft", "known_error": "In our tests on 150 semiconductors to which it gave 1 to 4 eV, HSE06 missed the measured gap by 0.3 eV on average, and was up to about 1 eV too narrow in ionic ones."}, "notes": ["HSE06's band edges were sought on its k-mesh, at points where the ground state's bands lie at or near their edges, and where its own levels pointed to a narrower gap. So a place that symmetry doesn't fix is usually taken from those bands, and is only rough.", "Coordinates of k are in the reciprocal axes of the conventional cell."], "structure": {"cell": {"a": 17.71, "b": 5.822, "c": 11.518}, "sites": [["La", "8b", 0.1381, 0.0388, 0], ["Al", "8b", 0.1937, 0.4937, 0.2923], ["Ge", "4a", 0, 0.4215, 0.726], ["S", "4a", 0, 0.2035, 0.5706], ["S", "4a", 0, 0.2334, 0.8921], ["S", "8b", 0.0919, 0.3101, 0.2235], ["S", "8b", 0.1902, 0.1327, 0.7423], ["S", "8b", 0.1916, 0.4642, 0.4835]], "relaxed_in": "r²SCAN", "starting_structure": "a guess, made by putting other elements into another crystal's structure, and relaxing or resizing it with learned potentials"}, "values": {"band_gap_eV": 2.81, "gap_type": "indirect", "valence_top_at": "zone-boundary point k = (0.5, 0.5, 0)", "conduction_bottom_at": "zone-boundary point k = (1, 0, 0)", "least_direct_gap_eV": 3.0, "least_direct_gap_at": "near k = (0, 0.49, 0)", "band_gap_with_spin_orbit_eV": 2.81}, "ground_state": {"method": "r²SCAN", "program": "dft", "energy_above_hull_meV_per_atom": 0, "band_gap_eV": 2.19, "magnetic_order": "none"}, "notes_on_the_results": {"notes": ["Spin–orbit coupling doesn't change the gap in r²SCAN on this structure, and so is taken not to change HSE06's."]}, "run_times": {"this_property": ["HSE06 single point with band energies (26 atoms, 24 k-points, bands at 4 k-points): 53 s on 32 vCPUs (AMD EPYC).", "r²SCAN+SOC single point with band energies (26 atoms, 16 k-points, with a search for the band edges over many further k-points): 2.9 min on 16 vCPUs (AMD EPYC).", "Together these used 75 vCPU-minutes.", "Of these, the runs added for a study of the band edges with spin–orbit coupling (methods run: r²SCAN+SOC) used 47 vCPU-minutes.", "A calculation may also rest on runs that weren't added for it."]}}